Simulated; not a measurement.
{"formula": "Ti3V2Ga3", "space_group": "P6_3/mcm", "property": "orbital make-up of the electronic states", "method": {"name": "r²SCAN, with Löwdin's projections of the states", "program": "our DFT code", "known_error": "In our tests on 61 crystals, our DFT code and VASP agreed within 0.05 eV on a centre and 1 point on a share nine times in ten, but another choice of orbitals often changes a share by 10 to 60% of itself, and typically moves a centre by 0.1 eV, or by 0.3 for an early metal's d and 0.7 for a metal's p."}, "notes": ["Our DFT code projects the states on free atoms' orbitals, made orthogonal by Löwdin's method, and our own script averages over energy, so counts and shares are approximate.", "A shell's centre is the mean energy of the middle 80% of its filled states, over all its element's atoms, and its marks are the means around their 10% and 90% points. Its count includes its share of the bonds, so a formally empty shell has one too.", "Energies are from the Fermi level, and states are counted down to −17 eV. A shell may have gaps between its marks, so its centre is a mean and needn't be a level. Weight in a distant band can pull a mark far out, and the centre too.", "Densities of states are of both spins, and are converged to about 5%, except beside narrow peaks and in dips. Those at the Fermi level are averaged over about 0.1 eV, so beside a steep edge they take in its tail.", "The rest of the states lies in shells that aren't named, such as most elements' outer s, or in no orbital, as between the atoms. Most metals' empty p shells aren't projected on, so their neighbours' counts and shares take in part of that weight.", "The remaining notes are on the crystal's structure and ground state.", "r²SCAN can give a metal moments that are too large, or that the real one lacks, and can choose the wrong order."], "caution": "The crystal's structure or ground state is in some doubt; see the notes after the results.", "values": {"filled_shells": {"Ti 3d": {"electrons_per_atom": 2.8, "centre_eV": -1.2, "lower_mark_eV": -3.8, "upper_mark_eV": -0.3}, "V 3d": {"electrons_per_atom": 3.9, "centre_eV": -1.37, "lower_mark_eV": -3.7, "upper_mark_eV": -0.4}, "Ga 4s": {"electrons_per_atom": 1.2, "centre_eV": -6.61, "lower_mark_eV": -8.5, "upper_mark_eV": -3.3}, "Ga 4p": {"electrons_per_atom": 2.6, "centre_eV": -2.34, "lower_mark_eV": -5.7, "upper_mark_eV": -0.7}}, "states_at_the_fermi_level_per_eV_per_atom": 0.36, "mean_states_per_eV_per_atom_in_ranges_from_the_fermi_level": {"−1.5 to 0 eV": 1.18, "−0.3 to 0 eV": 0.7, "0 to 0.3 eV": 0.37, "0 to 1.5 eV": 0.78}, "shares_at_the_fermi_level_percent": {"Ti 3d": 57, "V 3d": 31, "Ga 4p": 8, "the rest": 4}, "states_at_the_fermi_level_per_eV_per_atom_of_its_element": {"Ti 3d": 0.55, "V 3d": 0.45, "Ga 4s": 0.004, "Ga 4p": 0.079}}, "structure": {"cell": {"a": 7.498, "c": 5.086}, "sites": [["Ti", "6g", 0.2409, 0, 0.25], ["V", "4d", "1/3", "2/3", 0], ["Ga", "6g", 0.6017, 0, 0.25]], "relaxed_in": "r²SCAN", "starting_structure": "a guess, made by putting other elements into another crystal's structure, and relaxing or resizing it with learned potentials"}, "ground_state": {"method": "r²SCAN", "program": "our DFT code", "energy_above_hull_meV_per_atom": 0, "magnetic_order": "antiferromagnetic"}, "notes_on_the_results": {"notes": ["Within 1.5 eV of the Fermi level the density of states, per eV and atom and averaged over about 0.1 eV, is highest (1.60) at −0.90 eV. It stays above half of that from −1.73 to −0.18 eV, which reaches beyond those 1.5 eV. Within 1.5 eV of the Fermi level it is lowest (0.32) at +0.10 eV.", "The remaining notes are on the crystal's structure and ground state.", "In its magnetic order, a distortion shifts atoms by up to 0.02 Å, which is averaged out in the structure that is given."]}, "run_times": {"this_property": ["Our DFT code, r²SCAN single point with density of states (32 atoms, 105 k-points, 585-point k-mesh for the density of states, spin-polarised): 1.8 min on 16 vCPUs (AMD EPYC)."]}}